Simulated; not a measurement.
{"material": "Pbca ZnAs(100) on Ia-3 Lu₂O₃(100)", "family": "junctions of semiconductors and insulators", "design": {"substrate": "Lu2O3", "film": "ZnAs", "fit": 1}, "method": "One abrupt interface between two stoichiometric slabs in vacuum, at 0 K, with the film strained to the substrate. Indices are on the axes of each space group's standard setting. Each crystal was relaxed beforehand in r²SCAN+rVV10 in VASP. The learned potential PET-MAD ranked its faces and endings, and with D3 chose the arrangement, and but for magnetic metals and some other magnets set the film's thinning and inner displacements and each slab's far face, which DFT holds as they are. r²SCAN+rVV10 in our DFT code (PAW, 480 eV, dipole correction) relaxed up to 6 Å on each side of the interface, and the same atoms of each slab alone, for up to three pairs of endings. The values are those of the pair with the highest work of separation less the cost of its two cuts, which is the potential's less what the bare slabs gain in DFT. Band edges are those of the unstrained bulk crystals in HSE06, plus any spin–orbit shift, lined up by the atoms' potentials in each slab's middle, and followed to the interface along any field there. The spin–orbit shifts of Lu₂O₃ and ZnAs are from r²SCAN in VASP.", "check_against_measurements": {"summary": "The valence offsets were compared with published measurements on 103 pairs, whatever face was measured, and the conduction offsets on 40, many of them derived from measured gaps. They were 0.91 and 0.93 eV off (root mean square). Half of the valence offsets were within 0.38 eV, but 19 missed by over 1 eV, and the worst by 3.9 eV. Sorted afterwards, those with a face that is said to be made neutral by a partly filled plane, or with a warning of a field, did no better than predicting no change, and those with a gap of over 6 eV were about 1.2 eV off. The work and the dipole are unchecked. About a fifth of the library was added after this comparison: most of its magnets, ordered alloys and semimetals, every crystal of over 24 atoms, and those with Pr, Nd or a noble gas.", "properties": {"valence offset": {"bar": "missed, with a mean error in a change of 0.92 eV, against a bar of 0.35 and 1.76 for predicting no change", "least_change_taken_as_resolved": "0.95 eV"}, "conduction offset": {"bar": "missed, with a mean error in a change of 0.70 eV, against a bar of 0.35 and 1.42 for predicting no change", "least_change_taken_as_resolved": "0.95 eV"}}}, "known_limit": "Where our DFT code holds a lanthanide's 4f shell in the core, it uses pslibrary's PAW files with an added f projector. That projector was set by agreement with VASP, so a repeat in VASP isn't wholly independent.", "warnings": ["The 4f electrons of Lu are held in the core, as for a trivalent atom, by pslibrary's PAW files with an added f projector that was set by agreement with VASP.", "Only those faces of Lu₂O₃ that have small cells were tried, so it may have one of lower energy.", "Nothing tests how far the two crystals would react in time, or whether this interface could be grown. Other faces, endings or oxygen contents can give very different values."], "caution": "Some of these results are doubtful; see the notes after them.", "substrate": {"formula": "Lu2O3", "space_group": "Ia-3", "lattice_lengths_A": null, "face": "(100)", "cells_in_the_ending": 1, "outer_planes_before_relaxing": "O₂, Lu₂ at 1.2 Å, Lu₂ at 1.6 Å, O₆ at 2.4 Å (the cut goes through a plane of O₈, and leaves it partly filled, with O₂)", "on_the_relaxed_bare_face": "each element's outermost atom lies at a depth of 0.0 Å for O and 1.1 Å for Lu", "hse06_gap_eV": 5.72, "r2scan_rvv10_gap_without_spin_orbit_coupling_eV": 4.64, "spin_orbit_coupling_included": true, "bare_ionisation_energy_eV": 7.8, "bare_electron_affinity_eV": 2.09}, "film": {"formula": "ZnAs", "space_group": "Pbca", "lattice_lengths_A": [5.661, 7.215, 7.531], "face": "(100)", "cells_in_the_ending": 1, "outer_planes_before_relaxing": "As₂, Zn₂ at 0.6 Å, Zn₂ at 1.0 Å, As₂ at 1.6 Å", "on_the_relaxed_bare_face": "each element's outermost atom lies at a depth of 0.0 Å for As and 1.1 Å for Zn", "note": "The lattice lengths are the unstrained crystal's, and the bare levels the strained film's.", "hse06_gap_eV": 0.91, "r2scan_rvv10_gap_without_spin_orbit_coupling_eV": 0.78, "spin_orbit_coupling_included": true, "bare_ionisation_energy_eV": 5.2, "bare_electron_affinity_eV": 4.29}, "fit": null, "values": {"valence_offset_eV": 3.62, "conduction_offset_eV": -1.18, "work_of_separation_J_per_m2": 1.19, "shortest_distance_across_A": 1.98, "interface_dipole_eV": 1.02, "alignment": "straddling (type I), with the lower conduction edge in ZnAs and the higher valence edge in ZnAs"}, "standard_errors": {}, "definitions": {"valence_offset_eV": "The film's valence edge less the substrate's.", "conduction_offset_eV": "The film's conduction edge less the substrate's.", "work_of_separation_J_per_m2": "The energy to part the interface into two relaxed slabs, with the film still strained.", "shortest_distance_across_A": "The shortest distance between an atom of the substrate and one of the film.", "interface_dipole_eV": "How far joining raises the film's levels against the substrate's, from where a common vacuum level puts them."}, "search": ["the learned potential PET-MAD, with D3's dispersion, relaxed 48 placings of 2 pairs of endings, and has a work of separation of 1.28 J/m² for this one", "Lu₂O₃ ends, before relaxing and in one cell of its face, in O₂, Lu₂ at 1.2 Å, Lu₂ at 1.6 Å, O₆ at 2.4 Å (the cut goes through a plane of O₈, and leaves it partly filled, with O₂)", "ZnAs ends, before relaxing and in one cell of its face, in As₂, Zn₂ at 0.6 Å, Zn₂ at 1.0 Å, As₂ at 1.6 Å"], "other_endings": ["in the same DFT with Lu₂O₃ ending in O, Lu₂ at 1.2 Å, Lu₂ at 1.6 Å, O₇ at 2.4 Å (the cut goes through a plane of O₈, and leaves it partly filled, with O), which ranks 0.12 J/m² behind: valence offset +2.41 eV, conduction offset −2.39 eV, dipole +1.72 eV and work of separation 1.14 J/m², with a bare ionisation energy of 5.89 eV for Lu₂O₃ and As–O nearest across (its joined cell's furthest atom, of As, moved 1.08 Å; less sure, for states deep in a bare slab's gap)"], "bonding": "shortest distance across 1.98 Å (Zn–O, the film's atom first); contacts within 1.17 times their covalent radii and 0.7 Å of both atoms' shortest: Zn–O 4.8 per nm² at 1.98–2.04 Å, As–Lu 7.6 per nm² at 2.98–3.56 Å, Zn–Lu 1.9 per nm² at 3.15–3.29 Å", "structure": {"cell_A": [[10.239, 0.0, 0.0], [0.0, 10.239, 0.0], [0.0, 0.0, 60.48]], "symbols": "O O Lu Lu Lu Lu O O O O O O O O O O Lu Lu Lu Lu Lu Lu Lu Lu O O O O O O O O O O O O Lu Lu Lu Lu Lu Lu Lu Lu O O O O O O O O O O O O Lu Lu Lu Lu Lu Lu Lu Lu O O O O O O O O O O O O Lu Lu Lu Lu Lu Lu Lu Lu O O O O O O O O O O O O Lu Lu Lu Lu Lu Lu Lu Lu O O O O O O O O O O O O Lu Lu Lu Lu Lu Lu Lu Lu O O O O O O O O O O O O Lu Lu Lu Lu Lu Lu Lu Lu O O O O O O O O O O Lu Lu Lu Lu O O As As Zn Zn Zn Zn As As As As Zn Zn Zn Zn As As As As Zn Zn Zn Zn As As As As Zn Zn Zn Zn As As As As Zn Zn Zn Zn As As As As Zn Zn Zn Zn As As As As Zn Zn Zn Zn As As As As Zn Zn Zn Zn As As As As Zn Zn Zn Zn As As As As Zn Zn Zn Zn As As As As Zn Zn Zn Zn As As As As Zn Zn Zn Zn As As As As Zn Zn Zn Zn As As As As Zn Zn Zn Zn As As As As Zn Zn Zn Zn As As As As Zn Zn Zn Zn As As", "substrate_atoms": 160, "positions_from_the_learned_potential_A": [[8.83, 6.4, 7.6], [6.52, 3.85, 7.6], [5.66, 2.55, 8.84], [9.7, 7.69, 8.84], [2.56, 0.0, 9.23], [7.68, 5.13, 8.74], [1.32, 8.5, 9.63], [9.05, 3.71, 9.9], [6.3, 6.54, 9.9], [3.8, 1.75, 9.63], [8.67, 9.15, 9.91], [6.69, 1.09, 9.91], [6.23, 3.75, 10.44], [1.27, 1.06, 10.4], [9.13, 6.49, 10.44], [3.85, 9.19, 10.41], [7.54, 7.77, 11.13], [7.82, 2.48, 11.14], [2.59, 2.45, 11.33], [2.53, 7.8, 11.33], [5.23, 0.36, 11.25], [9.99, 4.84, 11.36], [10.13, 9.89, 11.25], [5.37, 5.4, 11.36], [9.19, 1.2, 12.33], [3.98, 3.89, 12.28], [6.17, 9.04, 12.33], [1.14, 6.35, 12.28], [3.57, 1.12, 12.61], [1.54, 9.12, 12.61], [6.74, 6.27, 12.69], [8.62, 3.98, 12.69], [3.92, 6.67, 12.58], [6.39, 1.57, 12.76], [8.97, 8.68, 12.76], [1.2, 3.57, 12.58], [2.56, 5.12, 13.47], [7.68, 0.0, 13.54], [9.9, 2.55, 13.86], [0.3, 7.68, 13.85], [5.46, 7.69, 13.86], [4.81, 2.56, 13.85], [7.68, 5.12, 14.24], [2.56, 0.0, 14.2], [6.35, 3.56, 14.99], [3.89, 8.68, 14.99], [1.23, 1.56, 14.99], [9.01, 6.68, 14.99], [6.68, 9.13, 15.11], [8.68, 1.11, 15.11], [3.56, 4.01, 15.11], [1.56, 6.23, 15.11], [1.11, 9.01, 15.44], [6.23, 6.35, 15.44], [4.01, 1.23, 15.44], [9.13, 3.89, 15.44], [2.56, 2.56, 16.44], [2.56, 7.68, 16.44], [7.68, 7.68, 16.44], [7.68, 2.56, 16.44], [0.0, 5.46, 16.44], [5.12, 9.9, 16.44], [5.12, 4.78, 16.44], [0.0, 0.34, 16.44], [4.01, 6.35, 17.44], [9.13, 9.01, 17.44], [1.11, 3.89, 17.44], [6.23, 1.23, 17.44], [8.68, 6.23, 17.77], [6.68, 4.01, 17.77], [1.56, 1.11, 17.77], [3.56, 9.13, 17.77], [9.01, 1.56, 17.89], [1.23, 6.68, 17.89], [3.89, 3.56, 17.89], [6.35, 8.68, 17.89], [7.68, 0.0, 18.66], [2.56, 5.12, 18.66], [4.78, 7.68, 19.0], [5.46, 2.56, 19.0], [0.34, 2.56, 19.0], [9.9, 7.68, 19.0], [2.56, 0.0, 19.34], [7.68, 5.12, 19.34], [1.23, 8.68, 20.11], [9.01, 3.56, 20.11], [6.35, 6.68, 20.11], [3.89, 1.56, 20.11], [1.56, 4.01, 20.23], [3.56, 6.23, 20.23], [8.68, 9.13, 20.23], [6.68, 1.11, 20.23], [6.23, 3.89, 20.56], [1.11, 1.23, 20.56], [9.13, 6.35, 20.56], [4.01, 9.01, 20.56], [7.68, 7.68, 21.56], [7.68, 2.56, 21.56], [2.56, 2.56, 21.56], [2.56, 7.68, 21.56], [5.12, 0.34, 21.56], [0.0, 4.78, 21.56], [0.0, 9.9, 21.56], [5.12, 5.46, 21.56], [9.13, 1.23, 22.56], [4.01, 3.89, 22.56], [6.23, 9.01, 22.56], [1.11, 6.35, 22.56], [3.56, 1.11, 22.89], [1.56, 9.13, 22.89], [6.68, 6.23, 22.89], [8.68, 4.01, 22.89], [3.89, 6.68, 23.01], [6.35, 1.56, 23.01], [9.01, 8.68, 23.01], [1.23, 3.56, 23.01], [2.56, 5.12, 23.76], [7.68, 10.23, 23.78], [9.93, 2.55, 24.13], [0.33, 7.68, 24.14], [5.42, 7.68, 24.14], [4.79, 2.56, 24.14], [7.67, 5.11, 24.52], [2.57, 10.23, 24.46], [6.32, 3.57, 25.44], [3.87, 8.66, 25.25], [1.27, 1.57, 25.24], [9.01, 6.65, 25.4], [6.66, 9.13, 25.37], [8.72, 1.08, 25.37], [3.54, 4.04, 25.37], [1.59, 6.22, 25.32], [1.08, 9.02, 25.68], [6.2, 6.34, 25.73], [4.06, 1.22, 25.68], [9.13, 3.86, 25.72], [2.63, 2.49, 26.78], [2.47, 7.75, 26.81], [7.63, 7.81, 26.66], [7.73, 2.39, 26.65], [0.17, 5.42, 26.65], [5.07, 9.9, 26.77], [4.94, 4.83, 26.71], [0.06, 0.3, 26.78], [3.95, 6.35, 27.85], [8.95, 9.14, 27.61], [1.2, 3.9, 27.73], [6.44, 1.05, 27.63], [1.53, 1.18, 28.03], [3.56, 9.1, 28.05], [8.98, 1.71, 28.24], [1.14, 6.61, 28.04], [4.03, 3.52, 28.15], [6.37, 8.49, 28.26], [7.71, 10.22, 28.9], [2.45, 5.24, 29.05], [4.59, 7.86, 29.31], [0.48, 2.5, 29.2], [2.26, 3.21, 30.33], [2.9, 7.03, 30.41], [2.31, 3.17, 52.88], [8.24, 2.35, 52.88], [3.1, 9.57, 51.76], [4.41, 3.15, 51.75], [1.18, 4.76, 51.45], [9.83, 1.22, 51.46], [2.04, 1.42, 51.17], [6.49, 2.08, 51.17], [3.88, 4.66, 49.76], [9.73, 3.92, 49.76], [2.22, 8.6, 49.16], [3.44, 2.27, 49.15], [2.1, 6.04, 48.8], [0.88, 2.15, 48.8], [0.54, 10.06, 48.15], [4.89, 0.58, 48.15], [2.32, 3.12, 46.91], [8.19, 2.36, 46.91], [3.44, 9.85, 46.34], [4.68, 3.49, 46.34], [0.91, 4.84, 45.89], [9.91, 0.96, 45.89], [2.02, 1.33, 45.32], [6.4, 2.08, 45.32], [3.84, 4.64, 44.04], [9.7, 3.89, 44.04], [2.23, 8.64, 43.47], [3.47, 2.28, 43.47], [2.11, 6.05, 43.02], [0.87, 2.17, 43.02], [0.51, 10.05, 42.45], [4.88, 0.56, 42.44], [2.32, 3.12, 41.16], [8.19, 2.36, 41.16], [3.44, 9.85, 40.59], [4.68, 3.49, 40.59], [0.91, 4.84, 40.14], [9.91, 0.96, 40.14], [2.02, 1.33, 39.57], [6.4, 2.08, 39.57], [3.84, 4.64, 38.28], [9.7, 3.89, 38.28], [2.23, 8.64, 37.72], [3.47, 2.28, 37.71], [2.11, 6.05, 37.26], [0.87, 2.17, 37.26], [0.51, 10.05, 36.7], [4.88, 0.56, 36.69], [2.3, 3.17, 35.46], [8.21, 2.35, 35.44], [3.42, 9.88, 34.82], [4.6, 3.52, 34.74], [0.91, 4.88, 34.38], [9.92, 0.97, 34.41], [2.01, 1.34, 33.95], [6.39, 2.13, 33.89], [3.93, 4.8, 32.68], [9.75, 3.74, 32.44], [2.17, 8.61, 31.41], [4.14, 2.71, 29.94], [1.95, 5.94, 31.83], [1.55, 2.09, 31.78], [0.5, 10.23, 30.73], [5.2, 0.52, 30.5], [7.43, 8.29, 52.88], [3.12, 7.47, 52.88], [8.22, 4.45, 51.76], [9.53, 8.27, 51.75], [6.3, 9.88, 51.45], [4.71, 6.34, 51.46], [7.16, 6.54, 51.17], [1.37, 7.2, 51.17], [9.0, 9.78, 49.76], [4.61, 9.04, 49.76], [7.34, 3.48, 49.16], [8.56, 7.39, 49.15], [7.22, 0.92, 48.8], [6.0, 7.27, 48.8], [5.66, 4.94, 48.15], [10.01, 5.7, 48.15], [7.44, 8.24, 46.91], [3.07, 7.48, 46.91], [8.55, 4.73, 46.34], [9.8, 8.61, 46.34], [6.03, 9.96, 45.89], [4.79, 6.08, 45.89], [7.14, 6.45, 45.32], [1.28, 7.2, 45.32], [8.96, 9.76, 44.04], [4.58, 9.01, 44.04], [7.35, 3.52, 43.47], [8.59, 7.4, 43.47], [7.23, 0.93, 43.02], [5.99, 7.29, 43.02], [5.63, 4.93, 42.45], [10.0, 5.68, 42.44], [7.44, 8.24, 41.16], [3.07, 7.48, 41.16], [8.55, 4.73, 40.59], [9.8, 8.61, 40.59], [6.03, 9.96, 40.14], [4.79, 6.08, 40.14], [7.14, 6.45, 39.57], [1.28, 7.2, 39.57], [8.96, 9.76, 38.28], [4.58, 9.01, 38.28], [7.35, 3.52, 37.72], [8.59, 7.4, 37.71], [7.23, 0.93, 37.26], [5.99, 7.29, 37.26], [5.63, 4.93, 36.7], [10.0, 5.68, 36.69], [7.46, 8.27, 35.42], [3.08, 7.55, 35.43], [8.63, 4.67, 34.78], [9.81, 8.65, 34.82], [5.99, 9.96, 34.42], [4.86, 6.14, 34.58], [7.3, 6.48, 33.81], [1.3, 7.27, 33.81], [9.07, 9.71, 32.43], [4.53, 9.21, 32.36], [7.34, 3.69, 32.15], [8.89, 7.25, 32.02], [7.03, 0.66, 32.02], [5.45, 6.9, 32.18], [5.61, 4.8, 30.86], [10.03, 5.49, 30.74]], "relaxed_positions_A": [[8.83, 6.4, 7.6], [6.52, 3.85, 7.6], [5.66, 2.55, 8.84], [9.7, 7.69, 8.84], [2.56, 0.0, 9.23], [7.68, 5.13, 8.74], [1.32, 8.5, 9.63], [9.05, 3.71, 9.9], [6.3, 6.54, 9.9], [3.8, 1.75, 9.63], [8.67, 9.15, 9.91], [6.69, 1.09, 9.91], [6.23, 3.75, 10.44], [1.27, 1.06, 10.4], [9.13, 6.49, 10.44], [3.85, 9.19, 10.41], [7.54, 7.77, 11.13], [7.82, 2.48, 11.14], [2.59, 2.45, 11.33], [2.53, 7.8, 11.33], [5.23, 0.36, 11.25], [9.99, 4.84, 11.36], [10.13, 9.89, 11.25], [5.37, 5.4, 11.36], [9.19, 1.2, 12.33], [3.98, 3.89, 12.28], [6.17, 9.04, 12.33], [1.14, 6.35, 12.28], [3.57, 1.12, 12.61], [1.54, 9.12, 12.61], [6.74, 6.27, 12.69], [8.62, 3.98, 12.69], [3.92, 6.67, 12.58], [6.39, 1.57, 12.76], [8.97, 8.68, 12.76], [1.2, 3.57, 12.58], [2.56, 5.12, 13.47], [7.68, 0.0, 13.54], [9.9, 2.55, 13.86], [0.3, 7.68, 13.85], [5.46, 7.69, 13.86], [4.81, 2.56, 13.85], [7.68, 5.12, 14.24], [2.56, 0.0, 14.2], [6.35, 3.56, 14.99], [3.89, 8.68, 14.99], [1.23, 1.56, 14.99], [9.01, 6.68, 14.99], [6.68, 9.13, 15.11], [8.68, 1.11, 15.11], [3.56, 4.01, 15.11], [1.56, 6.23, 15.11], [1.11, 9.01, 15.44], [6.23, 6.35, 15.44], [4.01, 1.23, 15.44], [9.13, 3.89, 15.44], [2.56, 2.56, 16.44], [2.56, 7.68, 16.44], [7.68, 7.68, 16.44], [7.68, 2.56, 16.44], [0.0, 5.46, 16.44], [5.12, 9.9, 16.44], [5.12, 4.78, 16.44], [0.0, 0.34, 16.44], [4.01, 6.35, 17.44], [9.13, 9.01, 17.44], [1.11, 3.89, 17.44], [6.23, 1.23, 17.44], [8.68, 6.23, 17.77], [6.68, 4.01, 17.77], [1.56, 1.11, 17.77], [3.56, 9.13, 17.77], [9.01, 1.56, 17.89], [1.23, 6.68, 17.89], [3.89, 3.56, 17.89], [6.35, 8.68, 17.89], [7.68, 0.0, 18.66], [2.56, 5.12, 18.66], [4.78, 7.68, 19.0], [5.46, 2.56, 19.0], [0.34, 2.56, 19.0], [9.9, 7.68, 19.0], [2.56, 0.0, 19.34], [7.68, 5.12, 19.34], [1.23, 8.68, 20.11], [9.01, 3.56, 20.11], [6.35, 6.68, 20.11], [3.89, 1.56, 20.11], [1.56, 4.01, 20.23], [3.56, 6.23, 20.23], [8.68, 9.13, 20.23], [6.68, 1.11, 20.23], [6.23, 3.89, 20.56], [1.11, 1.23, 20.56], [9.13, 6.35, 20.56], [4.01, 9.01, 20.56], [7.68, 7.68, 21.56], [7.68, 2.56, 21.56], [2.56, 2.56, 21.56], [2.56, 7.68, 21.56], [5.12, 0.34, 21.56], [0.0, 4.78, 21.56], [0.0, 9.9, 21.56], [5.12, 5.46, 21.56], [9.13, 1.23, 22.56], [4.01, 3.89, 22.56], [6.23, 9.01, 22.56], [1.11, 6.35, 22.56], [3.56, 1.11, 22.89], [1.56, 9.13, 22.89], [6.68, 6.23, 22.89], [8.68, 4.01, 22.89], [3.89, 6.68, 23.01], [6.35, 1.56, 23.01], [9.01, 8.68, 23.01], [1.23, 3.56, 23.01], [2.56, 5.12, 23.73], [7.68, 10.23, 23.76], [9.93, 2.55, 24.12], [0.34, 7.69, 24.13], [5.43, 7.68, 24.12], [4.78, 2.56, 24.13], [7.67, 5.11, 24.52], [2.57, 10.23, 24.46], [6.32, 3.58, 25.42], [3.88, 8.67, 25.21], [1.26, 1.57, 25.21], [9.02, 6.65, 25.37], [6.66, 9.12, 25.32], [8.71, 1.1, 25.32], [3.53, 4.03, 25.32], [1.6, 6.24, 25.28], [1.09, 9.02, 25.65], [6.21, 6.34, 25.71], [4.04, 1.22, 25.65], [9.12, 3.87, 25.69], [2.62, 2.5, 26.73], [2.48, 7.74, 26.76], [7.62, 7.82, 26.62], [7.73, 2.39, 26.61], [0.19, 5.43, 26.59], [5.07, 9.9, 26.71], [4.92, 4.83, 26.66], [0.05, 0.32, 26.72], [3.94, 6.36, 27.77], [8.92, 9.17, 27.51], [1.21, 3.91, 27.65], [6.45, 1.03, 27.54], [1.51, 1.21, 27.95], [3.57, 9.1, 27.96], [8.98, 1.7, 28.18], [1.16, 6.61, 27.96], [4.01, 3.53, 28.07], [6.35, 8.5, 28.18], [7.71, 10.22, 28.82], [2.45, 5.25, 28.98], [4.57, 7.87, 29.23], [0.48, 2.52, 29.12], [2.24, 3.24, 30.21], [2.92, 7.01, 30.33], [2.32, 3.18, 52.81], [8.24, 2.36, 52.81], [3.1, 9.58, 51.7], [4.41, 3.16, 51.69], [1.18, 4.76, 51.39], [9.83, 1.23, 51.39], [2.04, 1.42, 51.11], [6.49, 2.09, 51.11], [3.88, 4.67, 49.69], [9.73, 3.93, 49.69], [2.22, 8.61, 49.09], [3.44, 2.28, 49.09], [2.1, 6.05, 48.74], [0.88, 2.16, 48.74], [0.54, 10.07, 48.08], [4.89, 0.59, 48.08], [2.32, 3.13, 46.84], [8.19, 2.37, 46.85], [3.44, 9.86, 46.28], [4.68, 3.5, 46.28], [0.92, 4.85, 45.82], [9.91, 0.96, 45.83], [2.02, 1.34, 45.25], [6.4, 2.09, 45.26], [3.84, 4.65, 43.97], [9.7, 3.9, 43.97], [2.23, 8.64, 43.4], [3.47, 2.29, 43.4], [2.12, 6.06, 42.95], [0.88, 2.18, 42.95], [0.51, 10.06, 42.38], [4.88, 0.57, 42.38], [2.32, 3.13, 41.09], [8.19, 2.37, 41.09], [3.44, 9.86, 40.52], [4.68, 3.5, 40.52], [0.92, 4.85, 40.07], [9.91, 0.96, 40.07], [2.02, 1.34, 39.5], [6.4, 2.09, 39.5], [3.84, 4.65, 38.22], [9.7, 3.9, 38.22], [2.23, 8.64, 37.65], [3.47, 2.29, 37.65], [2.12, 6.06, 37.2], [0.88, 2.18, 37.2], [0.51, 10.06, 36.63], [4.88, 0.57, 36.63], [2.28, 3.18, 35.37], [8.22, 2.33, 35.37], [3.43, 9.87, 34.77], [4.59, 3.53, 34.72], [0.89, 4.87, 34.22], [9.93, 0.97, 34.28], [2.03, 1.33, 33.85], [6.36, 2.13, 33.85], [3.95, 4.7, 32.55], [9.74, 3.73, 32.31], [2.18, 8.58, 31.4], [4.11, 2.71, 29.88], [1.98, 5.94, 31.77], [1.57, 2.1, 31.69], [0.53, 10.2, 30.63], [5.2, 0.53, 30.42], [7.44, 8.3, 52.81], [3.12, 7.48, 52.81], [8.22, 4.46, 51.7], [9.53, 8.28, 51.69], [6.3, 9.88, 51.39], [4.71, 6.35, 51.39], [7.16, 6.54, 51.11], [1.37, 7.21, 51.11], [9.0, 9.79, 49.69], [4.61, 9.05, 49.69], [7.34, 3.49, 49.09], [8.56, 7.4, 49.09], [7.22, 0.93, 48.74], [6.0, 7.28, 48.74], [5.66, 4.95, 48.08], [10.01, 5.71, 48.08], [7.44, 8.25, 46.84], [3.07, 7.49, 46.85], [8.56, 4.74, 46.28], [9.8, 8.62, 46.28], [6.04, 9.97, 45.82], [4.79, 6.08, 45.83], [7.14, 6.46, 45.25], [1.28, 7.21, 45.26], [8.96, 9.77, 43.97], [4.58, 9.02, 43.97], [7.35, 3.52, 43.4], [8.59, 7.41, 43.4], [7.24, 0.94, 42.95], [6.0, 7.3, 42.95], [5.63, 4.94, 42.38], [10.0, 5.69, 42.38], [7.44, 8.25, 41.09], [3.07, 7.49, 41.09], [8.56, 4.74, 40.52], [9.8, 8.62, 40.52], [6.04, 9.97, 40.07], [4.79, 6.08, 40.07], [7.14, 6.46, 39.5], [1.28, 7.21, 39.5], [8.96, 9.77, 38.22], [4.58, 9.02, 38.22], [7.35, 3.52, 37.65], [8.59, 7.41, 37.65], [7.24, 0.94, 37.2], [6.0, 7.3, 37.2], [5.63, 4.94, 36.63], [10.0, 5.69, 36.63], [7.45, 8.27, 35.35], [3.08, 7.54, 35.35], [8.63, 4.65, 34.74], [9.79, 8.68, 34.75], [5.98, 9.94, 34.33], [4.84, 6.12, 34.45], [7.31, 6.45, 33.75], [1.29, 7.3, 33.72], [9.07, 9.71, 32.31], [4.55, 9.2, 32.27], [7.31, 3.67, 32.11], [8.87, 7.24, 31.97], [7.04, 0.71, 31.95], [5.5, 6.91, 32.07], [5.67, 4.84, 30.74], [10.02, 5.52, 30.65]], "largest_force_eV_per_A": 0.076}, "notes_on_the_results": {"warnings": ["Alone, the slab of Lu₂O₃ has states deep in its gap, as a face that isn't fully reconstructed does. Its bare levels, the dipole and the work may therefore be far from a real surface's, and so may the line-up where the crystals hardly bond.", "The joined cell has rearranged, moving an atom of Zn in ZnAs by 2.2 Å, and another search could end elsewhere.", "The comparison with measurements had no search of the whole zone, and took every spin–orbit shift from r²SCAN, so it doesn't test how the edges of ZnAs are found here."], "why_null": "Values of lattice_lengths_A and fit that aren't known to be sound are left out."}, "run_times": ["structure search with the learned potential PET-MAD and D3 (288 atoms): 1,331 s on 16 vCPUs (AMD EPYC).", "r²SCAN+rVV10 potentials and edges of a bulk crystal in our DFT code (40 atoms): 13 s on 16 vCPUs (AMD EPYC).", "HSE06 band edges of a bulk crystal in our DFT code (40 atoms): 102 s on 60 vCPUs (AMD EPYC).", "r²SCAN+rVV10 potentials and edges of a bulk crystal in our DFT code (16 atoms): 7 s on 16 vCPUs (AMD EPYC).", "HSE06 band edges of a bulk crystal in our DFT code (16 atoms): 13 s on 16 vCPUs (AMD EPYC).", "r²SCAN+rVV10 relaxation of a slab in our DFT code, 6 runs (160 to 288 atoms): 1,008 to 33,629 s each on 16 vCPUs (Intel Xeon).", "r²SCAN+rVV10 single point of a slab in our DFT code, 3 runs (160 to 288 atoms): 307 to 8,990 s each on 16 vCPUs (Intel Xeon).", "r²SCAN+rVV10 relaxation of a slab in our DFT code (128 atoms): 203 s on 16 vCPUs (Intel Xeon).", "r²SCAN+rVV10 single point of a slab in our DFT code (128 atoms): 83 s on 16 vCPUs (Intel Xeon).", "r²SCAN+rVV10 single point of a slab in our DFT code (288 atoms): 1,819 s on 60 vCPUs (Intel Xeon).", "HSE06 band edges of Lu₂O₃, at listed points and over the zone, in our DFT code (40 atoms): 25 s on 16 vCPUs (AMD EPYC).", "HSE06 band edges of ZnAs, at listed points and over the zone, in our DFT code (16 atoms): 15 s on 16 vCPUs (AMD EPYC)."]}